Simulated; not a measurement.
{"subject": "Diffusion of O along the Σ11 (113)[1-10] symmetric tilt boundary of Ir (fcc)", "series": ["Solutes and the host's own atoms diffusing along the Σ11 (113)[1-10] symmetric tilt boundary of Ir (fcc), in which the moving element changes", "Diffusion of O along grain boundaries of Ir (fcc), in which the boundary changes", "Diffusion of O along the Σ11 (113)[1-10] symmetric tilt boundary of metals, in which the host changes"], "method": "Plane-wave PAW r²SCAN, at a cutoff of 570 eV, with no spin–orbit coupling, zero-point energy, tunnelling or entropy. The periodic cell has 154 sites and one defect, 9.0 Å from its images. Its size is fixed, as are the atoms at its second boundary, 12.9 Å away. The perfect crystal's cell has 108 sites, and meshes that are about as dense. A learned potential proposed the defect's forms and the hops between them, some of several atoms at once, within about 4.5 Å of the boundary. An optimiser of ours then relaxed on r²SCAN's forces the forms that might be lowest, and the forms and saddles of the lowest routes, aiming at 0.03 eV/Å, on 4 k-points and with a Gaussian smearing of 0.25 eV. Those runs had no spin. Hops in which atoms pass from site to site in a ring round the cell were left out. Each relaxed hop was traced from end to end, in steps that move no atom by more than about 1 Å, so a short one may have no points but its ends and its top. No frequencies were calculated. Each energy is a single point on 28 k-points, with a search for lower electronic states, extrapolated from a smearing of 0.15 eV. There the program solves a few k-points and interpolates to the rest, and the search's trials take a coarser mesh. The other methods are such single points on r²SCAN's deciding structures, on 28 k-points, scaled to their own volume of Ir: PBEsol (510 eV, lengths × 0.9959) and RPBE (510 eV, lengths × 1.011). Lengths, charges and moments are r²SCAN's. A route is a chain of hops that carries O on without end, at least partly along the named direction, and its migration barrier is its highest point over that defect's lowest form. Each activation energy counts from the lowest state in its own cell, so where the boundary binds the mover it can have a higher one than the crystal and still carry more. An activation energy adds the cost of forming that defect from the lowest state of O in the same cell, with the host's atoms taken from or given to the perfect crystal. O was made to travel only as an interstitial.", "known_errors": "In random cases without a gap, a second search, twice as hard and on another potential, changed the easiest direction's value by 0.03 eV on average (2% of the mean value), and by over 0.1 eV in 4 of 32, and the other direction's by 0.02 eV on average (1% of the mean value), and by over 0.1 eV in 3 of 32. In tests, mostly of metals' grain boundaries, a new search in a cell of about twice the area changed the easiest direction's value by 0.15 eV on average (8% of the mean value), and by over 0.1 eV in 7 of 12, and the other direction's by 0.13 eV on average (6% of the mean value), and by over 0.1 eV in 3 of 11. One ordered boundary or interface at 0 K isn't a real one, which is more disordered and has many routes.", "lab_check": "This sort missed its lab check, of activation energies in metals. Differences between guests in one metal were off by 0.41 eV, or 148% of their measured size. Differences between metals' self-diffusion were off by 0.50 eV, or 54% of their measured size. Most guests' measurements are of the triple product, which includes segregation, and were compared with the route's top over the guest in the perfect crystal. The median of three of our higher-energy boundaries stood for a polycrystal. Each was taken in its easiest direction, though a real polycrystal needs the harder ones too.", "clean_boundary": {"method": "r²SCAN", "crystal": "fcc", "sigma": 11, "disorientation_deg": 50.48, "energy_J_m2": 0.605, "excess_volume_A": 0.13, "work_of_separation_J_m2": 5.66, "roomiest_hole_radius_A": 2.08, "roomiest_hole_radius_in_the_bulk_A": 1.92, "repeat_in_coincidence_cells": 1, "found_by": "A search of 2,755 trials on interatomic potentials, ranked by the learned PET-MAD, varied the grains' slide, the boundary's number of atoms and its repeat, at the crystal's composition. r²SCAN relaxed the lowest candidates, and this is the lowest of those that ended soundly, or the simplest that ties with it."}, "in_the_perfect_crystal": [{"defect": "O on a site", "searched": {"PET-MAD": {"starts": 5, "forms": 1}, "r²SCAN": {"forms": 1}}, "forms": [{"form": "A", "O": {"neighbours_A": {"Ir": [1.98, 1.98, 1.98]}, "next_atom_beyond_those_A": 2.99, "Voronoi_volume_A3": 13.6, "from_the_nearest_Ir_site_A": 1.2, "Bader_charge_e": -0.85}, "over_the_lowest_form_eV": {"r²SCAN": 0.0}}], "lowest_form_over_the_lowest_state_of_O_here_eV": {"r²SCAN": 0.0, "PBEsol": 0.0, "RPBE": 0.0}}, {"defect": "O as an interstitial", "searched": {"PET-MAD": {"starts": 23, "forms": 2, "paths": 8}, "r²SCAN": {"forms": 2, "paths": 2}}, "forms": [{"form": "A", "O": {"neighbours_A": {"Ir": [1.94, 1.94, 1.94, 1.94]}, "next_atom_beyond_those_A": 3.19, "Voronoi_volume_A3": 10.7, "Bader_charge_e": -0.95}, "over_the_lowest_form_eV": {"r²SCAN": 0.0}}, {"form": "B", "O": {"neighbours_A": {"Ir": [1.91, 1.92, 2.1, 2.11, 2.46, 2.48]}, "next_atom_beyond_those_A": 2.92, "Voronoi_volume_A3": 9.6, "Bader_charge_e": -0.93}, "over_the_lowest_form_eV": {"r²SCAN": 2.51}}], "lowest_form_over_the_lowest_state_of_O_here_eV": {"r²SCAN": 0.3, "PBEsol": 0.3, "RPBE": 0.42}, "main_hops": [{"hop": 1, "between_forms": ["A", "B"], "atoms_that_move_A": [["O", 1.28]], "O_at_the_top": {"neighbours_A": {"Ir": [1.91, 1.91, 1.91]}, "next_atom_beyond_those_A": 2.51, "Voronoi_volume_A3": 9.9, "Bader_charge_e": -0.94}, "top_over_its_two_ends_eV": {"r²SCAN": [2.56, 0.05]}, "top_over_the_lowest_form_eV": {"r²SCAN": 2.56}}], "lowest_route_in_any_direction": {"hops_in_a_repeat": 2, "repeat_A": 2.72, "highest_hop": 1, "migration_barrier_eV": {"r²SCAN": 2.56, "PBEsol": 2.35, "RPBE": 2.21}}}], "at_the_boundary": [{"defect": "O on a site", "searched": {"PET-MAD": {"starts": 20, "forms": 7}, "r²SCAN": {"forms": 1}}, "forms": [{"form": "A", "O": {"height_A": 0.48, "neighbours_A": {"Ir": [1.92, 1.95]}, "next_atom_beyond_those_A": 2.75, "Voronoi_volume_A3": 14.7, "from_the_nearest_Ir_site_A": 1.05, "Bader_charge_e": -0.82}, "over_the_lowest_form_eV": {"r²SCAN": 0.0}}], "lowest_form_over_the_lowest_state_of_O_here_eV": {"r²SCAN": 0.0, "PBEsol": 0.0, "RPBE": 0.0}}, {"defect": "O as an interstitial", "searched": {"PET-MAD": {"starts": 62, "forms": 15, "paths": 173}, "r²SCAN": {"forms": 9, "paths": 5, "further_tops_looked_at": 18}}, "forms": [{"form": "A", "O": {"height_A": 1.4, "neighbours_A": {"Ir": [1.95, 1.96, 1.97, 1.97]}, "next_atom_beyond_those_A": 3.12, "Voronoi_volume_A3": 11.2, "Bader_charge_e": -0.94}, "over_the_lowest_form_eV": {"r²SCAN": 0.0}}, {"form": "B", "O": {"height_A": 0.0, "neighbours_A": {"Ir": [2.01, 2.07, 2.08, 2.08, 2.08]}, "next_atom_beyond_those_A": 3.15, "Voronoi_volume_A3": 10.6, "Bader_charge_e": -0.97}, "over_the_lowest_form_eV": {"r²SCAN": 0.02}}, {"form": "C", "O": {"height_A": 0.92, "neighbours_A": {"Ir": [1.93, 1.96, 1.97, 1.99]}, "next_atom_beyond_those_A": 2.83, "Voronoi_volume_A3": 10.8, "Bader_charge_e": -0.94}, "over_the_lowest_form_eV": {"r²SCAN": 0.08}}, {"form": "D", "O": {"height_A": 0.0, "neighbours_A": {"Ir": [1.86, 1.86, 1.86]}, "next_atom_beyond_those_A": 2.97, "Voronoi_volume_A3": 11.7, "Bader_charge_e": -0.92}, "over_the_lowest_form_eV": {"r²SCAN": 0.09}}, {"form": "E", "O": {"height_A": 0.68, "neighbours_A": {"Ir": [1.95, 1.95, 1.95]}, "next_atom_beyond_those_A": 2.39, "Voronoi_volume_A3": 10.5, "Bader_charge_e": -0.92}, "over_the_lowest_form_eV": {"r²SCAN": 1.1}}], "lowest_form_over_the_lowest_state_of_O_here_eV": {"r²SCAN": 0.49, "PBEsol": 0.51, "RPBE": 0.62}, "main_hops": [{"hop": 1, "between_forms": ["E", "C"], "atoms_that_move_A": [["O", 1.12]], "O_at_the_top": {"height_A": 0.68, "neighbours_A": {"Ir": [1.9, 1.9, 1.94]}, "next_atom_beyond_those_A": 2.56, "Voronoi_volume_A3": 10.8, "Bader_charge_e": -0.93}, "top_over_its_two_ends_eV": {"r²SCAN": [0.01, 1.02]}, "top_over_the_lowest_form_eV": {"r²SCAN": 1.11}}, {"hop": 2, "between_forms": ["D", "D"], "atoms_that_move_A": [["O", 2.71]], "O_at_the_top": {"height_A": 0.0, "neighbours_A": {"Ir": [2.07, 2.07, 2.1, 2.1, 2.37, 2.41]}, "next_atom_beyond_those_A": 2.8, "Voronoi_volume_A3": 9.8, "Bader_charge_e": -0.91}, "top_over_its_two_ends_eV": {"r²SCAN": [1.37, 1.37]}, "top_over_the_lowest_form_eV": {"r²SCAN": 1.46}}, {"hop": 3, "between_forms": ["E", "B"], "atoms_that_move_A": [["O", 2.27]], "O_at_the_top": {"height_A": 0.49, "neighbours_A": {"Ir": [1.93, 1.97, 2.2, 2.36, 2.39, 2.4]}, "next_atom_beyond_those_A": 2.81, "Voronoi_volume_A3": 10.3, "Bader_charge_e": -0.9}, "top_over_its_two_ends_eV": {"r²SCAN": [0.4, 1.48]}, "top_over_the_lowest_form_eV": {"r²SCAN": 1.5}}, {"hop": 4, "between_forms": ["B", "C"], "atoms_that_move_A": [["O", 2.06]], "O_at_the_top": {"height_A": 1.2, "neighbours_A": {"Ir": [1.89, 1.92, 1.96]}, "next_atom_beyond_those_A": 2.48, "Voronoi_volume_A3": 10.4, "Bader_charge_e": -0.94}, "top_over_its_two_ends_eV": {"r²SCAN": [1.94, 1.87]}, "top_over_the_lowest_form_eV": {"r²SCAN": 1.95}}], "lowest_route_along_[1-10]": {"hops_in_a_repeat": 1, "repeat_A": {"[1-10]": 2.72, "[33-2]": 0.0}, "highest_hop": 2, "migration_barrier_eV": {"r²SCAN": 1.46, "PBEsol": 1.09, "RPBE": 1.16}}, "lowest_route_along_[33-2]": {"hops_in_a_repeat": 3, "repeat_A": {"[1-10]": 1.36, "[33-2]": 4.51}, "highest_hop": 4, "migration_barrier_eV": {"r²SCAN": 1.95, "PBEsol": 1.86, "RPBE": 1.72}}}], "result": {"in the perfect crystal": {"carried_in_r²SCAN_by": "O as an interstitial", "activation_energy_eV": {"r²SCAN": 2.86, "PBEsol": 2.65, "RPBE": 2.63}}, "along [1-10]": {"carried_in_r²SCAN_by": "O as an interstitial", "activation_energy_eV": {"r²SCAN": 1.94, "PBEsol": 1.6, "RPBE": 1.78}}, "along [33-2]": {"carried_in_r²SCAN_by": "O as an interstitial", "activation_energy_eV": {"r²SCAN": 2.44, "PBEsol": 2.37, "RPBE": 2.34}}, "segregation_energy_eV_negative_if_bound": {"r²SCAN": -0.61, "PBEsol": -0.71, "RPBE": -0.64}, "easiest_top_over_the_lowest_state_in_the_perfect_crystal_eV": {"r²SCAN": 1.33, "PBEsol": 0.89, "RPBE": 1.14}, "easiest_direction_less_the_perfect_crystal_eV": {"r²SCAN": -0.92, "PBEsol": -1.05, "RPBE": -0.85}, "agreement": "The methods agree on the sign. In r²SCAN, PBEsol and RPBE the activation energy is lower along the boundary. They span 0.20 eV, or 19% of the largest.", "with_the_segregation_energy_counted": {"about": "That difference plus the segregation energy is the change in the activation energy of the flux of O, while it's dilute and in equilibrium with the perfect crystal. A strongly bound one soon fills its sites, and then gains less.", "easiest_direction_less_the_perfect_crystal_eV": {"r²SCAN": -1.53, "PBEsol": -1.77, "RPBE": -1.49}, "agreement": "The methods agree on the sign. In r²SCAN, PBEsol and RPBE that flux has a lower activation energy along the boundary. They span 0.28 eV, or 16% of the largest."}, "log10_rates": {"about": "The common logarithm of (kT/h) exp(−E/kT), per second, with that activation energy as E. The prefactor is assumed, and entropies and correlation are left out, so it may be off by a few powers of ten.", "at_100_C": {"easiest direction": {"r²SCAN": -13.3, "PBEsol": -8.7, "RPBE": -11.2, "spread": 4.6}, "perfect crystal": {"r²SCAN": -25.7, "PBEsol": -22.9, "RPBE": -22.6, "spread": 3.1}}, "at_400_C": {"easiest direction": {"r²SCAN": -1.4, "PBEsol": 1.2, "RPBE": -0.2, "spread": 2.6}, "perfect crystal": {"r²SCAN": -8.3, "PBEsol": -6.7, "RPBE": -6.5, "spread": 1.8}}}}, "structures": {"of": "O as an interstitial, at the boundary, relaxed in r²SCAN", "cell_A": [[9.5158, -4.5086, 0.0], [0.0, 9.0173, 0.0], [0.0, 0.0, 25.7641]], "boundary_at_z_A": 12.88, "symbols": "Ir Ir Ir Ir Ir Ir Ir Ir Ir Ir Ir Ir Ir Ir Ir Ir Ir Ir Ir Ir Ir Ir Ir Ir Ir Ir Ir Ir Ir Ir Ir Ir Ir Ir Ir Ir Ir Ir Ir Ir Ir Ir Ir Ir Ir Ir Ir Ir Ir Ir Ir Ir Ir Ir Ir Ir Ir Ir Ir Ir Ir Ir Ir Ir Ir Ir Ir Ir Ir Ir Ir Ir Ir Ir Ir Ir Ir Ir Ir Ir Ir Ir Ir Ir Ir Ir Ir Ir Ir Ir Ir Ir Ir Ir Ir Ir Ir Ir Ir Ir Ir Ir Ir Ir Ir Ir Ir Ir Ir Ir Ir Ir Ir Ir Ir Ir Ir Ir Ir Ir Ir Ir Ir Ir Ir Ir Ir Ir Ir Ir Ir Ir Ir Ir Ir Ir Ir Ir Ir Ir Ir Ir Ir Ir Ir Ir Ir Ir Ir Ir Ir Ir Ir Ir O", "lowest_form_A": [[0.68, 2.23, 0.0], [2.04, 0.2, 1.29], [2.04, 0.2, 24.47], [2.04, 6.74, 0.0], [3.4, 4.71, 1.29], [3.4, 4.71, 24.47], [3.4, 2.23, 0.0], [4.76, 0.2, 1.29], [4.76, 0.2, 24.47], [4.76, 6.74, 0.0], [6.12, 4.71, 1.29], [6.12, 4.71, 24.47], [6.12, 2.23, 0.0], [7.48, 0.2, 1.29], [7.48, 0.2, 24.47], [7.48, 6.74, 0.0], [8.84, 4.71, 1.29], [8.84, 4.71, 24.47], [8.84, 2.23, 0.0], [10.2, 0.2, 1.29], [10.2, 0.2, 24.47], [2.04, 2.67, 2.34], [0.68, 0.62, 3.55], [3.4, 3.07, 4.68], [2.04, 1.02, 5.85], [2.04, 3.48, 7.0], [0.66, 1.42, 8.13], [3.4, 3.84, 9.31], [1.83, 1.89, 10.39], [2.03, 4.27, 11.59], [3.4, 2.44, 13.14], [2.02, 4.35, 14.22], [2.02, 1.85, 15.3], [3.4, 3.91, 16.48], [0.67, 1.45, 17.6], [2.04, 3.5, 18.77], [2.04, 1.03, 19.91], [3.4, 3.08, 21.08], [0.68, 0.62, 22.22], [2.04, 2.67, 23.43], [3.4, 7.18, 2.34], [2.04, 5.13, 3.55], [4.76, 7.58, 4.69], [3.4, 5.53, 5.85], [3.4, 7.98, 7.02], [2.04, 5.93, 8.17], [4.76, 8.39, 9.33], [3.4, 6.24, 10.48], [3.4, 8.47, 11.66], [4.79, 6.72, 12.93], [3.4, 8.88, 14.19], [3.4, 6.37, 15.26], [4.76, 8.41, 16.46], [2.04, 5.96, 17.6], [3.4, 8.0, 18.76], [3.4, 5.54, 19.91], [4.76, 7.59, 21.08], [2.04, 5.13, 22.22], [3.4, 7.18, 23.43], [4.76, 2.67, 2.34], [3.4, 0.62, 3.55], [6.12, 3.07, 4.68], [4.76, 1.02, 5.85], [4.75, 3.48, 7.0], [3.4, 1.41, 8.17], [6.14, 3.91, 9.29], [4.97, 1.89, 10.39], [4.76, 4.27, 11.59], [6.11, 2.29, 12.89], [4.78, 4.34, 14.22], [4.78, 1.85, 15.3], [6.13, 3.91, 16.47], [3.4, 1.45, 17.6], [4.76, 3.5, 18.77], [4.76, 1.03, 19.91], [6.12, 3.08, 21.08], [3.4, 0.63, 22.21], [4.76, 2.67, 23.43], [6.12, 7.18, 2.34], [4.76, 5.13, 3.55], [7.48, 7.58, 4.68], [6.12, 5.53, 5.85], [6.12, 7.99, 7.0], [4.76, 5.93, 8.17], [7.47, 8.39, 9.32], [6.11, 6.34, 10.53], [6.11, 8.8, 11.59], [7.48, 6.78, 12.89], [6.11, 8.83, 14.18], [6.13, 6.38, 15.25], [7.48, 8.42, 16.46], [4.76, 5.96, 17.6], [6.12, 8.01, 18.76], [6.12, 5.54, 19.91], [7.48, 7.59, 21.08], [4.76, 5.14, 22.22], [6.12, 7.18, 23.43], [7.48, 2.67, 2.34], [6.12, 0.62, 3.55], [8.84, 3.07, 4.68], [7.49, 1.02, 5.84], [7.47, 3.49, 6.99], [6.14, 1.42, 8.13], [8.84, 3.88, 9.32], [7.53, 1.83, 10.54], [7.47, 4.29, 11.6], [8.84, 2.27, 12.89], [7.48, 4.32, 14.19], [7.48, 1.85, 15.24], [8.83, 3.91, 16.46], [6.13, 1.45, 17.6], [7.48, 3.5, 18.77], [7.48, 1.03, 19.92], [8.84, 3.08, 21.08], [6.12, 0.62, 22.22], [7.48, 2.67, 23.43], [8.84, 7.18, 2.34], [7.47, 5.13, 3.54], [10.2, 7.58, 4.68], [8.83, 5.53, 5.84], [8.84, 8.0, 6.99], [7.48, 5.94, 8.17], [10.17, 8.42, 9.29], [8.78, 6.33, 10.54], [8.84, 8.8, 11.6], [10.21, 6.8, 12.89], [8.84, 8.83, 14.18], [8.84, 6.36, 15.24], [10.19, 8.41, 16.47], [7.48, 5.96, 17.6], [8.84, 8.01, 18.77], [8.83, 5.54, 19.92], [10.2, 7.59, 21.08], [7.48, 5.13, 22.22], [8.84, 7.18, 23.43], [10.2, 2.67, 2.34], [8.84, 0.62, 3.54], [11.56, 3.07, 4.69], [10.2, 1.02, 5.85], [10.19, 3.48, 7.0], [8.84, 1.44, 8.17], [11.56, 3.88, 9.33], [10.2, 1.83, 10.53], [10.2, 4.29, 11.59], [11.52, 2.21, 12.93], [10.2, 4.32, 14.18], [10.18, 1.87, 15.25], [11.55, 3.9, 16.46], [8.83, 1.46, 17.6], [10.19, 3.5, 18.76], [10.2, 1.04, 19.91], [11.56, 3.08, 21.08], [8.84, 0.62, 22.22], [10.2, 2.67, 23.43], [3.4, 1.4, 11.48]], "top_of_the_easiest_route_A": [[0.68, 2.23, 0.0], [2.04, 0.2, 1.29], [2.04, 0.2, 24.47], [2.04, 6.74, 0.0], [3.4, 4.71, 1.29], [3.4, 4.71, 24.47], [3.4, 2.23, 0.0], [4.76, 0.2, 1.29], [4.76, 0.2, 24.47], [4.76, 6.74, 0.0], [6.12, 4.71, 1.29], [6.12, 4.71, 24.47], [6.12, 2.23, 0.0], [7.48, 0.2, 1.29], [7.48, 0.2, 24.47], [7.48, 6.74, 0.0], [8.84, 4.71, 1.29], [8.84, 4.71, 24.47], [8.84, 2.23, 0.0], [10.2, 0.2, 1.29], [10.2, 0.2, 24.47], [2.04, 2.67, 2.34], [0.68, 0.62, 3.55], [3.4, 3.08, 4.69], [2.04, 1.03, 5.85], [2.04, 3.49, 7.01], [0.68, 1.44, 8.17], [3.41, 3.9, 9.31], [2.04, 1.87, 10.46], [2.04, 4.31, 11.57], [3.44, 2.41, 12.88], [2.04, 4.31, 14.19], [2.04, 1.87, 15.31], [3.41, 3.9, 16.45], [0.68, 1.44, 17.6], [2.04, 3.48, 18.76], [2.04, 1.03, 19.91], [3.4, 3.07, 21.08], [0.68, 0.62, 22.21], [2.04, 2.67, 23.43], [3.4, 7.18, 2.34], [2.04, 5.13, 3.55], [4.76, 7.58, 4.68], [3.4, 5.54, 5.86], [3.4, 8.0, 7.0], [2.04, 5.95, 8.17], [4.76, 8.4, 9.31], [3.4, 6.34, 10.52], [3.47, 8.78, 11.54], [4.78, 6.75, 12.88], [3.48, 8.78, 14.23], [3.4, 6.34, 15.25], [4.76, 8.4, 16.46], [2.04, 5.95, 17.59], [3.41, 7.99, 18.76], [3.4, 5.54, 19.91], [4.76, 7.58, 21.08], [2.04, 5.13, 22.21], [3.4, 7.18, 23.42], [4.76, 2.67, 2.34], [3.4, 0.62, 3.55], [6.11, 3.07, 4.68], [4.76, 1.03, 5.86], [4.76, 3.49, 7.0], [3.4, 1.44, 8.17], [6.12, 3.9, 9.31], [4.76, 1.86, 10.52], [4.78, 4.32, 11.58], [6.12, 2.28, 12.88], [4.78, 4.32, 14.18], [4.77, 1.85, 15.24], [6.12, 3.9, 16.46], [3.4, 1.44, 17.59], [4.76, 3.49, 18.76], [4.76, 1.03, 19.91], [6.12, 3.07, 21.08], [3.4, 0.62, 22.21], [4.76, 2.67, 23.42], [6.12, 7.18, 2.34], [4.76, 5.13, 3.55], [7.48, 7.58, 4.68], [6.12, 5.54, 5.85], [6.13, 8.0, 6.99], [4.76, 5.95, 8.17], [7.48, 8.41, 9.3], [6.12, 6.36, 10.52], [6.12, 8.82, 11.58], [7.48, 6.79, 12.88], [6.12, 8.82, 14.18], [6.12, 6.36, 15.24], [7.48, 8.41, 16.46], [4.76, 5.95, 17.59], [6.13, 7.99, 18.77], [6.12, 5.54, 19.91], [7.48, 7.58, 21.08], [4.76, 5.13, 22.21], [6.12, 7.18, 23.43], [7.48, 2.67, 2.34], [6.12, 0.62, 3.55], [8.83, 3.08, 4.68], [7.48, 1.03, 5.85], [7.47, 3.49, 7.0], [6.12, 1.44, 8.17], [8.83, 3.89, 9.31], [7.47, 1.85, 10.53], [7.48, 4.32, 11.58], [8.82, 2.25, 12.88], [7.48, 4.31, 14.18], [7.48, 1.85, 15.24], [8.83, 3.89, 16.45], [6.12, 1.44, 17.59], [7.47, 3.49, 18.77], [7.48, 1.03, 19.91], [8.84, 3.07, 21.08], [6.12, 0.62, 22.22], [7.48, 2.67, 23.43], [8.84, 7.18, 2.34], [7.47, 5.13, 3.55], [10.2, 7.58, 4.69], [8.84, 5.54, 5.85], [8.83, 8.0, 7.0], [7.48, 5.95, 8.17], [10.19, 8.41, 9.31], [8.82, 6.36, 10.52], [8.81, 8.83, 11.58], [10.15, 6.92, 12.88], [8.82, 8.83, 14.18], [8.83, 6.36, 15.24], [10.19, 8.41, 16.45], [7.48, 5.95, 17.59], [8.84, 8.0, 18.76], [8.84, 5.54, 19.91], [10.2, 7.58, 21.08], [7.48, 5.13, 22.22], [8.84, 7.18, 23.42], [10.2, 2.67, 2.34], [8.84, 0.62, 3.55], [11.55, 3.08, 4.69], [10.2, 1.03, 5.86], [10.19, 3.49, 7.01], [8.83, 1.44, 8.17], [11.56, 3.88, 9.29], [10.19, 1.83, 10.52], [10.12, 4.28, 11.54], [11.56, 2.18, 12.88], [10.13, 4.28, 14.22], [10.19, 1.83, 15.24], [11.56, 3.88, 16.47], [8.83, 1.44, 17.59], [10.19, 3.48, 18.76], [10.2, 1.03, 19.91], [11.56, 3.07, 21.08], [8.84, 0.62, 22.21], [10.2, 2.67, 23.42], [2.07, 0.47, 12.88]]}, "run_times": ["search for forms and paths on the learned potential PET-MAD, 16 runs (108 to 155 atoms): 3 to 2,595 s each on 8 vCPUs (AMD EPYC, Intel Xeon).", "search for forms and paths on the learned potential PET-MAD (155 atoms): 1,411 s on 16 vCPUs (Intel Xeon).", "r²SCAN relaxations of forms, paths and saddles in the DFT code, 24 runs (154 to 155 atoms): 113 to 2,459 s each on 16 vCPUs (AMD EPYC, AMD EPYC 9755, Intel Xeon, Intel Xeon Platinum 8375C).", "r²SCAN single point, with a search for lower electronic states, in the DFT code, 4 runs (109 to 154 atoms): 42 to 72 s each on one H100.", "PBEsol stresses of the perfect crystal, for its lattice, in the DFT code (1 atoms): 5 s on 16 vCPUs (AMD EPYC).", "PBEsol single point, with a search for lower electronic states, in the DFT code, 6 runs (108 to 155 atoms): 28 to 37 s each on one H100.", "RPBE stresses of the perfect crystal, for its lattice, in the DFT code (1 atoms): 5 s on 16 vCPUs (AMD EPYC).", "RPBE single point, with a search for lower electronic states, in the DFT code, 6 runs (108 to 155 atoms): 30 to 33 s each on one H100.", "r²SCAN single point, with a search for lower electronic states, in the DFT code, 10 runs (108 to 155 atoms): 643 to 3,585 s each on 16 vCPUs (AMD EPYC, Intel Xeon, Intel Xeon 6975P-C).", "r²SCAN single point, with a search for lower electronic states, in the DFT code, 2 runs (108 to 154 atoms): 49 to 67 s each on one H200.", "PBEsol single point, with a search for lower electronic states, in the DFT code, 2 runs (108 to 154 atoms): 22 to 29 s each on one H200.", "RPBE single point, with a search for lower electronic states, in the DFT code, 2 runs (108 to 154 atoms): 22 to 31 s each on one H200.", "r²SCAN relaxations of forms, paths and saddles in the DFT code, 5 runs (108 to 109 atoms): 278 to 2,405 s each on 8 vCPUs (AMD EPYC, Intel Xeon).", "PBEsol single point, with a search for lower electronic states, in the DFT code, 2 runs (109 atoms): 147 to 233 s each on 16 vCPUs (AMD EPYC 9755, Intel Xeon).", "RPBE single point, with a search for lower electronic states, in the DFT code, 2 runs (109 atoms): 209 to 275 s each on 16 vCPUs (AMD EPYC 9755, Intel Xeon)."]}